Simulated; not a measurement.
{"film": "amorphous In–Ga–Zn oxide (In:Ga:Zn = 2:3:1)", "defect": "an added H₂ molecule", "series": "H₂ molecules in amorphous In–Ga–Zn oxide (In:Ga:Zn = 2:3:1), from site to site", "method": "Plane-wave PAW DFT in our DFT code, at the one k-point (¼, ¼, ¼) and at the film's own fixed lattice. r²SCAN found the structures, with the middle of a smooth cutoff at 330 eV in the searches and then at 540 eV. HSE06, DD-PBE0 and HISS are single points at those structures, at 510 eV. DD-PBE0 has 1/ε∞ = 0.282 of exact exchange, by the film's calculated ε∞, and HISS is a double range-separated hybrid. An even number of electrons was relaxed without spin, and then tested for a lower magnetic state in r²SCAN, but in the hybrids only at saddles with a narrow gap. \"HSE06, relaxed\" is no single point, but has each structure converged again in HSE06. At each charge DFT relaxed starting structures about the site, and for a full shell that stayed there a learned potential proposed more. The lowest form at the site was taken, which needn't be the lowest in the cell. Where hops were searched, it then settled, step by step, into any lower minimum that it reaches with its electrons kept, either over less than 0.2 eV or, if that minimum is no hop away, by a way no higher than its lowest hop. Values are for the settled form unless they say otherwise. Only intact H₂ was searched, and a split pair may lie lower. Its turning is treated as a harmonic vibration, which is crude in a wide void. A hop moves an O or H by over 1.5 Å to another site, or changes what an H is bonded to. It keeps any trapped electrons at every minimum and saddle on its way, and in r²SCAN has a barrier back of at least 0.15 eV. Its barrier is r²SCAN's highest saddle over the start, with no zero-point energy or correction for images. Where it has several, those within 0.1 eV of that one were tested too, and some lower ones, as where its prefactor is large. Its rate adds the waiting time over any of them that lengthens the wait by a quarter or more in some method. An untested one may still be the slowest. A rate is along that one way, and counts no time in any minimum but the start. A hop's end may fall further. A single hop may be undone, so these aren't the activation energies of diffusion. Climbing-image nudged elastic bands (NEBs) ran towards the likeliest neighbouring minima. A saddle was sought at each hump, and any that converged was relaxed down both sides, until saddles, or NEBs with no hump, joined the two ends, or a few rounds had run. The lowest hops found are given, with each sort of end in turn. Rates are from harmonic transition-state theory with quantum modes and no thermal expansion, times Skodje and Truhlar's tunnelling factor for a parabolic barrier. A prefactor is one saddle's rate divided by exp(−barrier/kT), so it includes the zero-point energy, which the barrier leaves out. Every method's rate has r²SCAN's prefactor, in which any other mode within 15 cm⁻¹ of zero counts as 15. The modes are the whole cell's, at the lower cutoff. Structures and charges are r²SCAN's. In, Ga and Zn count as bonded to O within 2.65, 2.35 and 2.5 Å, and to H within 2.45, 2.2 and 2.25. A bond to O is broken or made if it passes that by 0.15 Å on both sides. Coordinates are in Å from the O, the vacant site, the H or the middle of two H.", "film's_making": "The film is modelled by 8 cubic, periodic and stoichiometric cells of 174 atoms, with no surface and no hydrogen of their own. A learned potential cooled each from a melt, at 10 K/ps from 1,900 to 700 K, at no pressure. r²SCAN relaxed the cells to zero pressure, though a cube keeps a shear stress of about 1 GPa, and aged them: it put a vacancy (neutral, and +2) or a proton at each O, or a hydride beside each metal atom, relaxed, undid that and relaxed again, and kept any form that was over 0.04 eV lower with no O–O or metal–metal bond. A wider search can still find lower ones. A sputtered or ALD film isn't made so, and its structure may differ.", "known_errors": "At 34 sites r²SCAN's search was repeated with twice the effort and another seed. Of their 50 lowest barriers, 37 stayed within 0.05 eV. The rest moved by a median of 24%, and three several-fold, mostly as the defect began in another form. At the full cutoff and with opposite finite differences, 12 hops' r²SCAN prefactors moved by 0.08 of a decade (root mean square; 20%), but the harmonic approximation itself wasn't tested. Converged again in cells eight times as large, in r²SCAN at the lower cutoff, 61 barriers moved by 0.10 eV (root mean square; 12% of their mean), and most where the defect rearranges the film widely. Nine more had saddles whose filled level lay over r²SCAN's conduction edge or within 0.3 eV of it, and at least four of those ionised. Even with their electrons kept at the defect, the nine fell by 25% on average (17% in HSE06 at those structures), and two by over 75%. At the same structures, 31 r²SCAN barriers differed in VASP by 0.05 eV (root mean square; 6%). Against the RPA at the same structures, 36 barriers of defects with H were on average 12% lower in r²SCAN, and 7 to 8% in HSE06 and DD-PBE0, while HISS's scattered by 12%. For 24 of bare vacancies, the root mean square difference was 5% in HSE06 and DD-PBE0, 10% in r²SCAN and 14% in HISS.", "lab_check": "We found no measured barrier or rate that is known to be this defect's, so these values are unchecked. Models of films' anneals and transistors' drift that were built on like calculations have missed their tests against measurements.", "cell": {"atoms": "In24 Ga36 Zn12 O102", "side_Å": 12.95, "film's_density_g/cm³": 5.81}, "site": "cell 5, site 73, an O that was chosen beside its cell's widest void", "charges": [{"charge": "0", "start": {"hydrogen_is": "H₂", "hydrogen": [{"nearest_O_Å": 2.205, "other_H_Å": 0.747, "Bader_charge_e": -0.01}, {"nearest_O_Å": 2.205, "other_H_Å": 0.747, "Bader_charge_e": -0.01}]}, "search": "33 relaxations at neighbouring places, 19 NEBs and 22 saddles", "hops": [{"hop": "from H₂ to one H on metal and a hydroxyl", "saddles_on_the_way": 2, "H_moves_Å": [1.66, 2.23], "film's_change": {"furthest_move": "O by 0.84 Å", "move_over_0.5_Å": "1 O", "bonds_broken": "1 Ga–O"}, "saddle": {"its_unstable_mode_moves_most": "H", "hydrogen": [{"nearest_O_Å": 2.216, "its_metals": "Ga at 1.90 Å (4 O)", "other_H_Å": 0.916, "Bader_charge_e": -0.4}, {"nearest_O_Å": 1.305, "next_O_Å": 2.68, "between_those_O_Å": 3.14, "nearest_O's_metals": "In at 2.08 Å (5 O), In at 2.14 Å (6 O), In at 2.19 Å (6 O)", "other_H_Å": 0.916, "Bader_charge_e": 0.37}], "atoms_within_3.5_Å_of_the_moving_H_xyz": "H 0.00 0.00 0.00; H 0.49 -0.75 -0.18; O -0.75 1.06 0.08; Ga 0.21 -2.11 1.12; In -0.99 1.11 -1.98; O -1.57 -1.68 1.37; O -0.33 0.49 2.67; In -2.29 0.34 1.47; O 2.07 1.72 0.65; In 0.21 2.27 1.57; O -0.49 -0.74 -2.79; O 1.89 -1.57 1.66; Ga 0.32 -2.23 -2.07; O 0.32 -3.15 -0.44; O 0.88 2.19 -2.20; O -3.00 0.50 -1.41", "imaginary_wavenumber_cm⁻¹": 546}, "end": {"hydrogen_is": "one H on metal and a hydroxyl", "hydrogen": [{"nearest_O_Å": 2.337, "its_metals": "Ga at 1.58 Å (3 O)", "other_H_Å": 1.403, "Bader_charge_e": -0.44}, {"nearest_O_Å": 0.988, "next_O_Å": 2.43, "between_those_O_Å": 2.87, "nearest_O's_metals": "In at 2.14 Å (5 O), In at 2.23 Å (6 O), In at 2.30 Å (6 O)", "other_H_Å": 1.403, "Bader_charge_e": 0.56}]}, "end_over_the_start_eV": {"r²SCAN": 0.05, "HSE06": -0.04, "DD-PBE0": -0.06, "HISS": -0.09, "HSE06, relaxed": -0.04}, "barrier_eV": {"r²SCAN": 0.72, "HSE06": 0.73, "DD-PBE0": 0.73, "HISS": 0.75, "HSE06, relaxed": 0.73}, "barrier's_range_across_methods": {"eV": 0.03, "percent_of_their_mean": 4}, "zero-point_change_eV": 0.01, "rates": {"100 °C": {"prefactor_THz": 0.78, "log10_of_the_rate_per_second": {"r²SCAN": 2.1, "HSE06": 2.1, "DD-PBE0": 2.0, "HISS": 1.7, "HSE06, relaxed": 2.0}, "range_in_decades": 0.4, "H's_rate_over_D's": 2.0}, "250 °C": {"prefactor_THz": 0.52, "log10_of_the_rate_per_second": {"r²SCAN": 4.8, "HSE06": 4.7, "DD-PBE0": 4.7, "HISS": 4.4, "HSE06, relaxed": 4.7}, "range_in_decades": 0.3, "H's_rate_over_D's": 1.9}, "400 °C": {"prefactor_THz": 0.39, "log10_of_the_rate_per_second": {"r²SCAN": 6.2, "HSE06": 6.2, "DD-PBE0": 6.1, "HISS": 5.9, "HSE06, relaxed": 6.1}, "range_in_decades": 0.2, "H's_rate_over_D's": 1.8}}}, {"hop": "from H₂ to one H on metal and a hydroxyl", "saddles_on_the_way": 1, "H_moves_Å": [1.02, 1.4], "film's_change": {"furthest_move": "O by 1.03 Å", "move_over_0.5_Å": "2 O, 1 Ga and 1 Zn", "bonds_broken": "2 Ga–O and 1 Zn–O", "bonds_made": "1 Ga–O and 1 Zn–O"}, "saddle": {"its_unstable_mode_moves_most": "H", "hydrogen": [{"nearest_O_Å": 1.356, "next_O_Å": 2.44, "between_those_O_Å": 2.81, "nearest_O's_metals": "Ga at 1.90 Å (4 O), Ga at 1.91 Å (5 O)", "other_H_Å": 0.904, "Bader_charge_e": 0.36}, {"nearest_O_Å": 2.259, "its_metals": "Ga at 1.90 Å (4 O)", "other_H_Å": 0.904, "Bader_charge_e": -0.37}], "atoms_within_3.5_Å_of_the_moving_H_xyz": "H 0.00 0.00 0.00; H -0.27 0.53 0.68; O 0.33 -0.81 -1.03; O -1.41 -1.75 0.96; Ga -1.52 -0.10 1.97; Ga -2.18 -1.28 -0.62; Ga 1.26 -2.36 -0.45; Ga 1.81 -0.15 -2.04; O -2.36 0.33 -1.49; O 1.48 1.72 -1.75; O 2.05 -1.93 1.21; O -0.13 -0.39 3.17; O -2.30 1.66 1.51; Ga 1.06 -1.73 2.78; O -0.86 3.25 -0.77; In -2.70 2.14 -0.53", "imaginary_wavenumber_cm⁻¹": 623}, "end": {"hydrogen_is": "one H on metal and a hydroxyl", "hydrogen": [{"nearest_O_Å": 0.97, "next_O_Å": 2.62, "between_those_O_Å": 2.89, "nearest_O's_metals": "Ga at 1.95 Å (5 O), Ga at 1.97 Å (4 O)", "other_H_Å": 1.883, "Bader_charge_e": 0.59}, {"nearest_O_Å": 2.487, "its_metals": "Ga at 1.56 Å (3 O)", "other_H_Å": 1.883, "Bader_charge_e": -0.4}]}, "end_over_the_start_eV": {"r²SCAN": 0.2, "HSE06": 0.1, "DD-PBE0": 0.07, "HISS": 0.0, "HSE06, relaxed": 0.09}, "barrier_eV": {"r²SCAN": 0.78, "HSE06": 0.82, "DD-PBE0": 0.85, "HISS": 0.98, "HSE06, relaxed": 0.82}, "barrier's_range_across_methods": {"eV": 0.2, "percent_of_their_mean": 23}, "zero-point_change_eV": -0.03, "rates": {"100 °C": {"prefactor_THz": 4.1, "log10_of_the_rate_per_second": {"r²SCAN": 2.0, "HSE06": 1.5, "DD-PBE0": 1.1, "HISS": -0.6, "HSE06, relaxed": 1.5}, "range_in_decades": 2.6, "H's_rate_over_D's": 2.1}, "250 °C": {"prefactor_THz": 2.3, "log10_of_the_rate_per_second": {"r²SCAN": 4.8, "HSE06": 4.4, "DD-PBE0": 4.2, "HISS": 2.9, "HSE06, relaxed": 4.5}, "range_in_decades": 1.9, "H's_rate_over_D's": 2.0}, "400 °C": {"prefactor_THz": 1.6, "log10_of_the_rate_per_second": {"r²SCAN": 6.3, "HSE06": 6.0, "DD-PBE0": 5.8, "HISS": 4.9, "HSE06, relaxed": 6.1}, "range_in_decades": 1.5, "H's_rate_over_D's": 1.8}}}, {"hop": "H₂ moves to another place", "saddles_on_the_way": 1, "H_moves_Å": [3.13, 3.96], "film's_change": {"furthest_move": "O by 0.34 Å"}, "saddle": {"its_unstable_mode_moves_most": "H", "hydrogen": [{"nearest_O_Å": 1.989, "its_metals": "Ga at 2.13 Å (4 O)", "other_H_Å": 0.739, "Bader_charge_e": 0.0}, {"nearest_O_Å": 1.949, "its_metals": "Ga at 2.13 Å (4 O)", "other_H_Å": 0.739, "Bader_charge_e": -0.03}], "atoms_within_3.5_Å_of_the_moving_H_xyz": "H 0.00 0.00 0.00; H -0.55 0.08 -0.48; O 0.63 -1.69 0.74; O 1.79 1.03 -0.04; Ga 0.29 2.03 -0.57; Ga 2.10 -0.89 -0.30; O -2.29 -0.53 0.35; Ga -1.21 -1.95 0.90; O -0.80 1.42 -1.93; O -0.61 2.47 0.95; O 1.82 -0.90 -2.18; In -2.47 1.36 1.20; In 0.08 0.00 -3.16; O -0.98 -1.78 -2.69; In -2.78 -1.27 -1.64", "imaginary_wavenumber_cm⁻¹": 197}, "end": {"hydrogen_is": "H₂", "hydrogen": [{"nearest_O_Å": 2.044, "other_H_Å": 0.739, "Bader_charge_e": 0.03}, {"nearest_O_Å": 2.095, "its_metals": "In at 2.33 Å (5 O)", "other_H_Å": 0.739, "Bader_charge_e": -0.06}]}, "end_over_the_start_eV": {"r²SCAN": 1.1, "HSE06": 1.06, "DD-PBE0": 1.06, "HISS": 1.08, "HSE06, relaxed": 1.06}, "barrier_eV": {"r²SCAN": 1.33, "HSE06": 1.28, "DD-PBE0": 1.28, "HISS": 1.31, "HSE06, relaxed": 1.28}, "barrier's_range_across_methods": {"eV": 0.05, "percent_of_their_mean": 4}, "zero-point_change_eV": 0.06, "rates": {"100 °C": {"prefactor_THz": 0.53, "log10_of_the_rate_per_second": {"r²SCAN": -6.2, "HSE06": -5.6, "DD-PBE0": -5.6, "HISS": -6.0, "HSE06, relaxed": -5.6}, "range_in_decades": 0.6, "H's_rate_over_D's": 0.9}, "250 °C": {"prefactor_THz": 0.8, "log10_of_the_rate_per_second": {"r²SCAN": -0.9, "HSE06": -0.4, "DD-PBE0": -0.5, "HISS": -0.8, "HSE06, relaxed": -0.5}, "range_in_decades": 0.5, "H's_rate_over_D's": 1.0}, "400 °C": {"prefactor_THz": 0.96, "log10_of_the_rate_per_second": {"r²SCAN": 2.0, "HSE06": 2.4, "DD-PBE0": 2.4, "HISS": 2.1, "HSE06, relaxed": 2.4}, "range_in_decades": 0.4, "H's_rate_over_D's": 1.1}}}]}], "note_on_the_runs": "A run of rough relaxations has up to four, with the time of all and the steps of the longest.", "run_times": ["rough r²SCAN relaxations of a search, in our DFT code, 9 runs (176 atoms): 216 to 1,862 s each on 4 vCPUs (AMD EPYC, Intel Xeon).", "rough r²SCAN bands, with their saddles and descents, in our DFT code, 19 runs (176 atoms): 257 to 6,279 s each on 4 vCPUs (AMD EPYC, Intel Xeon).", "r²SCAN saddle search and single point, in our DFT code, 3 runs (176 atoms): 290 to 331 s each on 8 vCPUs (AMD EPYC, Intel Xeon).", "single points in HSE06, DD-PBE0, HISS, with the search for lower states, in our DFT code, 6 runs (176 atoms): 44 to 57 s each on one H100.", "HSE06 saddle search and single point, in our DFT code, 3 runs (176 atoms): 30 to 36 s each on one H100.", "r²SCAN relaxation and single point, in our DFT code, 3 runs (176 atoms): 225 to 273 s each on 8 vCPUs (AMD EPYC, Intel Xeon).", "HSE06 relaxation and single point, in our DFT code, 3 runs (176 atoms): 24 to 33 s each on one H100.", "the whole cell's rough r²SCAN force constants, by finite differences, in our DFT code, 5 runs (176 atoms): 205 to 237 s each on one H100.", "single points in r²SCAN, HSE06, DD-PBE0, HISS, with the search for lower states, in our DFT code, 2 runs (176 atoms): 42 to 64 s each on one H100."]}